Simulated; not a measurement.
{"series": "Pairs of Be on a site of B with a defect on a site of B in zinc-blende BN, at the charge -2", "what_changes": "the partner", "about": "These values are gathered from the members' own records, and the series may have further members that aren't given here. A pair of members is compared in the methods that have both. The methods disagree on it if two put it in opposite orders, each by more than any stated margin, and it's otherwise too close to tell if one is within that margin. Signs are counted likewise. A percentage is null where the mean size is within the margin. Agreement between methods doesn't show that they're right.", "quantities": [{"quantity": "the relaxation volume with the Fermi level tied to the valence band's edge, in Å³", "methods_and_checks": ["Plane-wave PAW DFT, from supercells' stresses, with each method on its own lattice. Against measurements, and as a share of their mean size, HSE06 missed the volumes of 12 dopants in Si, Ge, GaAs and diamond by 20% on average, the pressure shifts of 16 levels in Si, Ge, GaAs and InP by 19%, and the traceless dipoles of 6 defects in Si and diamond by 26%, with every clear sign right. Most of those levels' shifts are largely the band's own. No other host was checked, and so no oxide or nitride."], "members": [{"member": "Be on a site of B", "note": "In the search this pair lay above its separated parts at every Fermi level, so it isn't bound, and would last only while they can't move.", "HSE06": 5.8, "DD-r²SCAN": 5.8, "r²SCAN": 5.8, "HSEsol": 5.6}, {"member": "C on a site of B", "note": "In the search this pair lay above its separated parts at every Fermi level, so it isn't bound, and would last only while they can't move.", "HSE06": 6.5, "DD-r²SCAN": 6.6, "r²SCAN": 6.7}, {"member": "Mg on a site of B", "note": "In the search this pair lay above its separated parts at every Fermi level, so it isn't bound, and would last only while they can't move.", "HSE06": 13.2, "DD-r²SCAN": 13.2, "r²SCAN": 13.4}, {"member": "a vacancy of B", "note": "In the search this pair lay above its separated parts at every Fermi level, so it isn't bound, and would last only while they can't move.", "HSE06": 4.8, "DD-r²SCAN": 4.9, "r²SCAN": 4.8}], "agreement": {"margin": 0.7, "all methods": {"on_each_member's_sign": {"agree": 4, "disagree": 0}, "on_each_pair's_order": {"agree": 5, "disagree": 0, "too_close_to_tell": 1}}, "DD-r²SCAN against HSE06": {"on_each_member's_sign": {"agree": 4, "disagree": 0}, "on_each_pair's_order": {"agree": 5, "disagree": 0, "too_close_to_tell": 1}, "mean_difference": 0.05, "mean_absolute_difference_as_percent_of_the_mean_size": 0.7, "mean_absolute_difference_in_changes_between_members_as_percent_of_their_mean_size": 1.5}, "r²SCAN against HSE06": {"on_each_member's_sign": {"agree": 4, "disagree": 0}, "on_each_pair's_order": {"agree": 5, "disagree": 0, "too_close_to_tell": 1}, "mean_difference": 0.1, "mean_absolute_difference_as_percent_of_the_mean_size": 1.3, "mean_absolute_difference_in_changes_between_members_as_percent_of_their_mean_size": 3.1}}}]}